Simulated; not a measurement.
{"formula": "La3NiIn5", "space_group": "P-62m", "property": "Bader charges", "method": {"name": "r²SCAN, with Bader's analysis of the density", "program": "our DFT code", "known_error": "In our tests on over 100 crystals, our DFT code's and VASP's mean charges of an element differed by 0.01 e in the median, and by about 0.3 e at most, in perchlorates, where our DFT code's match a calculation with all the electrons."}, "notes": ["Sites are numbered by element in the order of the structure's list, and are given only where an element's atoms differ by 0.05 e or more.", "A Bader charge is not an oxidation state: in a salt it's usually smaller, and in an alloy it also counts how the atoms share the space.", "Our own script averages the atoms' charges, and gives any maximum of the density on a bond between two like atoms of a non-metal or metalloid to those atoms.", "Electrons between the atoms, as in an electride, count as an atom's unless the density has a maximum there."], "values": {"mean_charges_e": {"La": 1.34, "Ni": -0.8, "In": -0.64}, "charges_of_unlike_sites_e": {"In1": -1.04, "In2": -0.38}, "mean_basin_volumes_Å3": {"La": 24.8, "Ni": 19.8, "In": 28.9}}, "structure": {"cell": {"a": 7.691, "c": 4.661}, "sites": [["La", "3f", 0.3865, 0, 0], ["Ni", "1a", 0, 0, 0], ["In", "2d", "1/3", "2/3", 0.5], ["In", "3g", 0.7678, 0, 0.5]], "relaxed_in": "r²SCAN", "starting_structure": "a guess, made by putting other elements into a known structure and scaling its cell"}, "ground_state": {"method": "r²SCAN", "program": "our DFT code", "energy_above_hull_meV_per_atom": 9, "magnetic_order": "none"}, "run_times": {"this_property": ["Our DFT code, r²SCAN single point with Bader charges (9 atoms, 539 k-points): 56 s on 4 vCPUs (Intel Xeon)."]}}